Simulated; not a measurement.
{"series": "Ordered monolayers: R–PO(OH)₂ → RPO₃H* + ½ H₂; bare Ru(0001); 2.65 molecules per nm²", "what_changes": "the tail", "about": "These values are gathered from the members' own records, and the series may have further members that aren't given here. A pair of members is compared in the methods that have both. The methods disagree on it if two put it in opposite orders, each by more than any stated margin, and it's otherwise too close to tell if one is within that margin. Signs are counted likewise. A percentage is null where the mean size is within the margin. Agreement between methods doesn't show that they're right.", "quantities": [{"quantity": "the energy of the equation, per molecule, in eV", "members": [{"member": "R = 1H,1H,2H,2H-perfluorohexyl", "rev-vdW-DF2": -2.19, "r²SCAN+rVV10": -2.59, "optB88-vdW": -2.51, "BEEF-vdW": -1.71}, {"member": "R = pentafluorophenyl", "note": "A ring has leant over, and binds the metal through its own carbons, so its values are unlike an upright layer's, which in BEEF-vdW is often the lower.", "rev-vdW-DF2": -2.72, "r²SCAN+rVV10": -3.11, "optB88-vdW": -2.74, "BEEF-vdW": -1.53}, {"member": "R = 1H,1H,2H,2H-perfluorodecyl", "rev-vdW-DF2": -2.45, "r²SCAN+rVV10": -2.84, "optB88-vdW": -2.95, "BEEF-vdW": -2.16}], "agreement": {"margin": 0.1, "r²SCAN+rVV10 against rev-vdW-DF2": {"on_each_member's_sign": {"agree": 3, "disagree": 0}, "on_each_pair's_order": {"agree": 3, "disagree": 0}, "mean_difference": -0.393, "mean_absolute_difference_as_percent_of_the_mean_size": 16.0, "mean_absolute_difference_in_changes_between_members_as_percent_of_their_mean_size": 1.9}, "optB88-vdW against rev-vdW-DF2": {"on_each_member's_sign": {"agree": 3, "disagree": 0}, "on_each_pair's_order": {"agree": 2, "disagree": 1}, "mean_difference": -0.28, "mean_absolute_difference_as_percent_of_the_mean_size": 11.4, "mean_absolute_difference_in_changes_between_members_as_percent_of_their_mean_size": 90.6}, "BEEF-vdW against rev-vdW-DF2": {"on_each_member's_sign": {"agree": 3, "disagree": 0}, "on_each_pair's_order": {"agree": 1, "disagree": 2}, "mean_difference": 0.653, "mean_absolute_difference_as_percent_of_the_mean_size": 26.6, "mean_absolute_difference_in_changes_between_members_as_percent_of_their_mean_size": 169.8}}}, {"quantity": "the change of work function, in eV"}]}